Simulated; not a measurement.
{"film": "amorphous In–Ga–Zn oxide (In:Ga:Zn = 3:1:2)", "defect": "one H in an oxygen vacancy", "series": "Single H atoms in oxygen vacancies in amorphous In–Ga–Zn oxide (In:Ga:Zn = 3:1:2), from site to site", "method": "Plane-wave PAW DFT in our DFT code, at the one k-point (¼, ¼, ¼) and at the film's own fixed lattice. r²SCAN found the structures, with the middle of a smooth cutoff at 330 eV in the searches and then at 540 eV. HSE06, DD-PBE0 and HISS are single points at those structures, at 510 eV. DD-PBE0 has 1/ε∞ = 0.26 of exact exchange, by the film's calculated ε∞, and HISS is a double range-separated hybrid. An even number of electrons was relaxed without spin, and then tested for a lower magnetic state in r²SCAN, but in the hybrids only at saddles with a narrow gap. \"HSE06, relaxed\" is no single point, but has each structure converged again in HSE06. At each charge DFT relaxed starting structures about the site, and for a full shell that stayed there a learned potential proposed more. The lowest form at the site was taken, which needn't be the lowest in the cell. Where hops were searched, it then settled, step by step, into any lower minimum that it reaches with its electrons kept, either over less than 0.2 eV or, if that minimum is no hop away, by a way no higher than its lowest hop. Values are for the settled form unless they say otherwise. Only forms with the H on metal were searched, and a hydroxyl beside trapped electrons may lie lower. Further electrons count as the defect's if a metal within 4.2 Å of the H has a good share of them, so their trap may be a new bond beside it. Some starts at −1 moved metals or an O by 1 to 3 Å to make room for one, and how fast such a form arises is unknown. The learned potential followed up only the first round of those starts, and only where that gave a new or lower form. A hop moves an O or H by over 1.5 Å to another site, or changes what an H is bonded to. It keeps any trapped electrons at every minimum and saddle on its way, and in r²SCAN has a barrier back of at least 0.15 eV. Its barrier is r²SCAN's highest saddle over the start, with no zero-point energy or correction for images. Where it has several, those within 0.1 eV of that one were tested too, and some lower ones, as where its prefactor is large. Its rate adds the waiting time over any of them that lengthens the wait by a quarter or more in some method. An untested one may still be the slowest. A rate is along that one way, and counts no time in any minimum but the start. A hop's end may fall further. A single hop may be undone, so these aren't the activation energies of diffusion. Climbing-image nudged elastic bands (NEBs) ran towards the likeliest neighbouring minima. A saddle was sought at each hump, and any that converged was relaxed down both sides, until saddles, or NEBs with no hump, joined the two ends, or a few rounds had run. The lowest hops found are given, with each sort of end in turn. Rates are from harmonic transition-state theory with quantum modes and no thermal expansion, times Skodje and Truhlar's tunnelling factor for a parabolic barrier. A prefactor is one saddle's rate divided by exp(−barrier/kT), so it includes the zero-point energy, which the barrier leaves out. Every method's rate has r²SCAN's prefactor, in which any other mode within 15 cm⁻¹ of zero counts as 15. The modes are the whole cell's, at the lower cutoff. Structures and charges are r²SCAN's. In, Ga and Zn count as bonded to O within 2.65, 2.35 and 2.5 Å, and to H within 2.45, 2.2 and 2.25. A bond to O is broken or made if it passes that by 0.15 Å on both sides. Coordinates are in Å from the O, the vacant site, the H or the middle of two H.", "film's_making": "The film is modelled by 7 cubic, periodic and stoichiometric cells of 168 atoms, with no surface and no hydrogen of their own. A learned potential cooled each from a melt, at 10 K/ps from 1,900 to 700 K, at no pressure. 1 more of this film's cells was dropped for beginning to crystallise. r²SCAN relaxed the cells to zero pressure, though a cube keeps a shear stress of about 1 GPa, and aged them: it put a vacancy (neutral, and +2) or a proton at each O, or a hydride beside each metal atom, relaxed, undid that and relaxed again, and kept any form that was over 0.04 eV lower with no O–O or metal–metal bond. A wider search can still find lower ones. A sputtered or ALD film isn't made so, and its structure may differ.", "known_errors": "At 34 sites r²SCAN's search was repeated with twice the effort and another seed. Of their 50 lowest barriers, 37 stayed within 0.05 eV. The rest moved by a median of 24%, and three several-fold, mostly as the defect began in another form. At the full cutoff and with opposite finite differences, 12 hops' r²SCAN prefactors moved by 0.08 of a decade (root mean square; 20%), but the harmonic approximation itself wasn't tested. Converged again in cells eight times as large, in r²SCAN at the lower cutoff, 61 barriers moved by 0.10 eV (root mean square; 12% of their mean), and most where the defect rearranges the film widely. Nine more had saddles whose filled level lay over r²SCAN's conduction edge or within 0.3 eV of it, and at least four of those ionised. Even with their electrons kept at the defect, the nine fell by 25% on average (17% in HSE06 at those structures), and two by over 75%. At the same structures, 31 r²SCAN barriers differed in VASP by 0.05 eV (root mean square; 6%). Against the RPA at the same structures, 36 barriers of defects with H were on average 12% lower in r²SCAN, and 7 to 8% in HSE06 and DD-PBE0, while HISS's scattered by 12%. For 24 of bare vacancies, the root mean square difference was 5% in HSE06 and DD-PBE0, 10% in r²SCAN and 14% in HISS.", "lab_check": "We found no measured barrier or rate that is known to be this defect's, so these values are unchecked. Models of films' anneals and transistors' drift that were built on like calculations have missed their tests against measurements.", "cell": {"atoms": "In36 Ga12 Zn24 O96", "side_Å": 13.01, "film's_density_g/cm³": 6.19}, "site": "cell 5, site 79 (InZn3), an O that was chosen at random, apart from its cell's others", "charges": [{"charge": "+1", "start": {"vacant_O_site_in_the_perfect_film": {"its_metals_(and_how_many_O_each_has)": "Zn at 1.97 Å (4 O), Zn at 1.99 Å (5 O), In at 2.09 Å (5 O), Zn at 2.17 Å (6 O)", "Bader_charge_e": -1.27, "electron's_potential_energy_over_the_mean_at_O_eV": 0.36}, "hydrogen_is": "H on metal", "hydrogen": [{"nearest_O_Å": 2.599, "its_metals": "In at 1.85 Å (4 O), Zn at 1.95 Å (4 O)", "Bader_charge_e": -0.45}]}, "search": "36 relaxations at neighbouring places, 24 NEBs and 31 saddles", "ionising": "It can give electrons to the conduction band, as it becomes a hydroxyl. In r²SCAN the lowest such way found has its top 1.30 eV over the start. That is only an upper bound, and has no rate, since the band lies well over its true edge at this k-point. That way is lower than any hop that was found at this charge, so in r²SCAN it would probably ionise first.", "hops": [{"hop": "from H on metal to a hydroxyl", "saddles_on_the_way": 1, "H_moves_Å": [2.58], "film's_change": {"furthest_move": "In by 0.67 Å", "move_over_0.5_Å": "1 In", "bonds_broken": "1 In–O"}, "saddle": {"its_unstable_mode_moves_most": "H", "hydrogen": [{"nearest_O_Å": 1.449, "next_O_Å": 2.66, "between_those_O_Å": 3.58, "nearest_O's_metals": "Zn at 2.07 Å (4 O), In at 2.11 Å (5 O), In at 2.23 Å (6 O)", "its_metals": "In at 1.86 Å (4 O), Zn at 1.86 Å (4 O)", "Bader_charge_e": -0.05}], "atoms_within_3.5_Å_of_the_moving_H_xyz": "H 0.00 0.00 0.00; O -0.13 -0.76 1.23; In -0.23 1.78 -0.48; Zn 1.63 -0.89 0.14; O -2.22 1.04 -1.05; In -0.10 1.02 2.57; O 1.27 -1.88 -1.66; O 1.30 2.27 1.10; Zn 0.34 -0.75 -2.94; In -1.68 -2.16 1.51; O -1.47 2.28 1.56; O 3.21 0.07 0.80; O -1.68 -1.44 -2.70", "imaginary_wavenumber_cm⁻¹": 1161}, "end": {"hydrogen_is": "a hydroxyl", "hydrogen": [{"nearest_O_Å": 0.987, "next_O_Å": 1.92, "between_those_O_Å": 2.89, "nearest_O's_metals": "In at 2.18 Å (5 O), Zn at 2.21 Å (4 O), In at 2.43 Å (6 O)", "Bader_charge_e": 0.59}], "trapped_electrons": {"of_the_highest_filled_level": "In with 3 O has 24% (and gains 0.79 e), Zn with 4 O has 10% (and gains 0.17 e)", "closest_of_those_metals": "In–Zn at 2.83 Å, against 3.14 in the perfect film"}}, "end_over_the_start_eV": {"r²SCAN": 0.06, "HSE06": 0.01, "DD-PBE0": 0.04, "HISS": 0.24, "HSE06, relaxed": 0.01}, "barrier_eV": {"r²SCAN": 1.32, "HSE06": 1.38, "DD-PBE0": 1.4, "HISS": 1.59, "HSE06, relaxed": 1.38}, "barrier's_range_across_methods": {"eV": 0.27, "percent_of_their_mean": 19}, "repeats": [{"method": "Exact exchange with RPA correlation in our DFT code, on r²SCAN's orbitals, with a screening cutoff of 200 eV and at the same k-point and structures. The program warns of so coarse a mesh, but in one InGaZnO₄ cell a 2×2×2 one moved a level and two barriers by under 0.01 eV (about 1% of a barrier).", "barrier_eV": 1.5}], "zero-point_change_eV": -0.04, "rates": {"100 °C": {"prefactor_THz": 130.0, "log10_of_the_rate_per_second": {"r²SCAN": -3.8, "HSE06": -4.5, "DD-PBE0": -4.9, "HISS": -7.4, "HSE06, relaxed": -4.5}, "range_in_decades": 3.6, "H's_rate_over_D's": 2.7}, "250 °C": {"prefactor_THz": 63.0, "log10_of_the_rate_per_second": {"r²SCAN": 1.0, "HSE06": 0.5, "DD-PBE0": 0.3, "HISS": -1.5, "HSE06, relaxed": 0.5}, "range_in_decades": 2.6, "H's_rate_over_D's": 1.8}, "400 °C": {"prefactor_THz": 49.0, "log10_of_the_rate_per_second": {"r²SCAN": 3.8, "HSE06": 3.4, "DD-PBE0": 3.2, "HISS": 1.8, "HSE06, relaxed": 3.4}, "range_in_decades": 2.0, "H's_rate_over_D's": 1.6}}}, {"hop": "from H on metal to a hydroxyl", "saddles_on_the_way": 1, "H_moves_Å": [2.47], "film's_change": {"furthest_move": "Zn by 1.04 Å", "move_over_0.5_Å": "1 Zn and 1 In", "bonds_broken": "1 In–O and 2 Zn–O", "bonds_made": "1 Zn–O"}, "saddle": {"its_unstable_mode_moves_most": "H", "hydrogen": [{"nearest_O_Å": 1.407, "next_O_Å": 2.8, "between_those_O_Å": 3.52, "nearest_O's_metals": "Zn at 2.00 Å (4 O), In at 2.22 Å (5 O), In at 2.33 Å (5 O)", "its_metals": "Zn at 2.01 Å (3 O), Zn at 2.11 Å (4 O), In at 2.17 Å (3 O)", "Bader_charge_e": 0.0}], "atoms_within_3.5_Å_of_the_moving_H_xyz": "H 0.00 0.00 0.00; O 0.20 -1.30 -0.49; Zn 0.57 -0.32 1.90; Zn -0.73 -0.32 -1.95; In -0.94 1.88 0.56; O -1.21 -0.15 2.52; O 1.45 -2.08 1.79; O -1.57 1.39 -2.33; O 2.27 0.55 2.15; In -0.28 -3.10 0.72; In 2.08 -1.63 -1.82; O -2.70 -0.99 -1.54; O -3.02 1.36 0.25; O 0.72 -0.65 -3.19; O 3.28 -0.58 -0.47", "imaginary_wavenumber_cm⁻¹": 1368}, "end": {"hydrogen_is": "a hydroxyl", "hydrogen": [{"nearest_O_Å": 0.972, "next_O_Å": 1.95, "between_those_O_Å": 2.66, "nearest_O's_metals": "Zn at 2.15 Å (3 O), In at 2.22 Å (5 O), In at 2.32 Å (5 O)", "Bader_charge_e": 0.58}], "trapped_electrons": {"of_the_highest_filled_level": "In with 3 O has 24% (and gains 0.74 e), Zn with 3 O has 15% (and gains 0.29 e)", "closest_of_those_metals": "In–Zn at 2.77 Å, against 3.37 in the perfect film"}}, "end_over_the_start_eV": {"r²SCAN": 0.29, "HSE06": 0.3, "DD-PBE0": 0.32, "HISS": 0.51, "HSE06, relaxed": 0.28}, "barrier_eV": {"r²SCAN": 1.33, "HSE06": 1.48, "DD-PBE0": 1.51, "HISS": 1.79, "HSE06, relaxed": 1.48}, "barrier's_range_across_methods": {"eV": 0.45, "percent_of_their_mean": 30}, "zero-point_change_eV": -0.08, "rates": {"100 °C": {"prefactor_THz": 1700.0, "log10_of_the_rate_per_second": {"r²SCAN": -2.8, "HSE06": -4.7, "DD-PBE0": -5.2, "HISS": -8.9, "HSE06, relaxed": -4.8}, "range_in_decades": 6.1, "H's_rate_over_D's": 4.7}, "250 °C": {"prefactor_THz": 450.0, "log10_of_the_rate_per_second": {"r²SCAN": 1.8, "HSE06": 0.4, "DD-PBE0": 0.1, "HISS": -2.6, "HSE06, relaxed": 0.4}, "range_in_decades": 4.4, "H's_rate_over_D's": 2.2}, "400 °C": {"prefactor_THz": 290.0, "log10_of_the_rate_per_second": {"r²SCAN": 4.5, "HSE06": 3.4, "DD-PBE0": 3.1, "HISS": 1.1, "HSE06, relaxed": 3.4}, "range_in_decades": 3.4, "H's_rate_over_D's": 1.8}}}, {"hop": "H moves among the metals", "saddles_on_the_way": 1, "H_moves_Å": [3.25], "film's_change": {"furthest_move": "Zn by 1.00 Å", "move_over_0.5_Å": "1 Zn and 1 O", "bonds_broken": "1 In–O and 1 Zn–O", "bonds_made": "1 Zn–O"}, "saddle": {"its_unstable_mode_moves_most": "H", "hydrogen": [{"nearest_O_Å": 2.268, "its_metals": "Zn at 1.69 Å (3 O), In at 2.25 Å (5 O)", "Bader_charge_e": -0.41}], "atoms_within_3.5_Å_of_the_moving_H_xyz": "H 0.00 0.00 0.00; Zn 1.19 0.48 1.10; In 0.51 -2.19 -0.11; O 1.14 -0.99 -1.69; O -0.51 0.98 1.99; Zn 0.25 0.46 -2.50; In -1.83 -0.69 1.90; O 2.30 -1.20 1.02; O -1.90 -0.12 -2.19; O -0.56 -2.48 1.70; O -2.26 2.23 -0.34; In -0.59 3.10 0.52", "imaginary_wavenumber_cm⁻¹": 404}, "end": {"hydrogen_is": "H on metal", "hydrogen": [{"nearest_O_Å": 2.459, "its_metals": "In at 1.84 Å (5 O), In at 2.03 Å (5 O)", "Bader_charge_e": -0.41}]}, "end_over_the_start_eV": {"r²SCAN": 1.15, "HSE06": 1.23, "DD-PBE0": 1.24, "HISS": 1.35}, "barrier_eV": {"r²SCAN": 1.73, "HSE06": 1.8, "DD-PBE0": 1.8, "HISS": 1.88, "HSE06, relaxed": 1.79}, "barrier's_range_across_methods": {"eV": 0.14, "percent_of_their_mean": 8}, "zero-point_change_eV": 0.0, "rates": {"100 °C": {"prefactor_THz": 8.4, "log10_of_the_rate_per_second": {"r²SCAN": -10.5, "HSE06": -11.4, "DD-PBE0": -11.4, "HISS": -12.4, "HSE06, relaxed": -11.2}, "range_in_decades": 1.9, "H's_rate_over_D's": 1.5}, "250 °C": {"prefactor_THz": 8.3, "log10_of_the_rate_per_second": {"r²SCAN": -3.8, "HSE06": -4.4, "DD-PBE0": -4.5, "HISS": -5.1, "HSE06, relaxed": -4.3}, "range_in_decades": 1.4, "H's_rate_over_D's": 1.4}, "400 °C": {"prefactor_THz": 8.3, "log10_of_the_rate_per_second": {"r²SCAN": -0.1, "HSE06": -0.5, "DD-PBE0": -0.6, "HISS": -1.1, "HSE06, relaxed": -0.5}, "range_in_decades": 1.1, "H's_rate_over_D's": 1.4}}, "notes": ["At the end, relaxing in HSE06 led to another structure, with a move of 0.9 Å, so that has no value."]}]}], "note_on_the_runs": "A run of rough relaxations has up to four, with the time of all and the steps of the longest.", "run_times": ["rough r²SCAN relaxations of a search, in our DFT code, 9 runs (168 atoms): 272 to 528 s each on 8 vCPUs (AMD EPYC).", "rough r²SCAN bands, with their saddles and descents, in our DFT code, 24 runs (168 atoms): 151 to 1,629 s each on 8 vCPUs (AMD EPYC).", "r²SCAN saddle search and single point, in our DFT code, 4 runs (168 atoms): 261 to 567 s each on 8 vCPUs (AMD EPYC).", "single points in HSE06, DD-PBE0, HISS, with the search for lower states, in our DFT code, 6 runs (168 atoms): 42 to 96 s each on one H200.", "HSE06 saddle search and single point, in our DFT code, 3 runs (168 atoms): 30 to 34 s each on one H200.", "r²SCAN relaxation and single point, in our DFT code, 3 runs (168 atoms): 218 to 252 s each on 8 vCPUs (AMD EPYC).", "HSE06 relaxation and single point, in our DFT code, 3 runs (168 atoms): 23 to 27 s each on one H200.", "the whole cell's rough r²SCAN force constants, by finite differences, in our DFT code, 4 runs (168 atoms): 180 to 193 s each on one H200.", "single point with r²SCAN, then the RPA, in our DFT code, 2 runs (168 atoms): 97 to 98 s each on one H200."]}